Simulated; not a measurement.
{"property": "how strain changes a point defect's energies", "host": "wurtzite ZnO", "formula": "ZnO", "defect": "F on a site of O paired with Na on a site of Zn", "symbol": "F_O–Na_Zn", "method": "Plane-wave PAW DFT, in a supercell of 140 sites with one k-point away from Γ, Gaussian smearing of 0.01 eV and no symmetry, at 0 K and without vibrations, dispersion or spin–orbit coupling. Each charge starts from its own lowest site, structure and spin, which a search of many sites, rebonded shapes and random moves had found in r²SCAN and HSE06, without strain and with an older build. HSE06 relaxed the atoms to 0.005 eV/Å without strain, and to 0.01 at each strain of the series. DD-r²SCAN and r²SCAN each moved the atoms again, without strain. Each method has its own lattice and elastic constants, and its cutoff's middle is 510 eV in HSE06, 570 eV in DD-r²SCAN and 570 eV in r²SCAN. DD-r²SCAN is a dielectric-dependent global hybrid on r²SCAN, whose 23.1% of exact exchange is the inverse of r²SCAN's optical permittivity. Each relaxed cell was searched for lower electronic states. A strained one starts from the unstrained structure and magnetic order, so another form may come lower under strain. Dipoles come from the stress less the perfect supercell's, averaged over the defect's own symmetry.", "known_error": "Against measurements, and as a share of their mean size, HSE06 missed the volumes of 12 dopants in Si, Ge, GaAs and diamond by 20% on average, the pressure shifts of 16 levels in Si, Ge, GaAs and InP by 19%, and the traceless dipoles of 6 defects in Si and diamond by 26%, with every clear sign right. Most of those levels' shifts are largely the band's own. No other host was checked, and so no oxide or nitride.", "definitions": "Strain and stress are positive in tension. The conventional cell's a lies along x and its b in the plane of x and y, and tensors are listed as xx, yy, zz, yz, xz and xy. The elastic dipole is minus the formation energy's slope in the strain, with the atoms' chemical potentials fixed. The relaxation volume is that energy's slope in the pressure, where 1 Å³ is 6.24 meV/GPa. It's the crystal's change of volume at a fixed number of sites. An atom's listed neighbours are only its nearest, and may leave out bonds that are over about a tenth longer. Under biaxial strain the crystal is a film on the named plane with a free face, and under uniaxial stress a bar along the named direction with free sides, both by linear elasticity. Slopes are for the printed orientation under each equivalent plane or direction. The series takes at each sign the one that lowers the energy most, as if the defect could turn. The values hold only for the printed form and its copies under the host's symmetry. Any form on an unlike site or along an unlike bond (basal instead of along c, or the reverse) wasn't strained, though it can lie close in energy and have slopes of the other sign.", "notes": [], "host_crystal": {"space_group": "P6_3mc", "a_b_c_Å": {"HSE06": [3.249, 3.249, 5.221], "DD-r²SCAN": [3.226, 3.226, 5.176], "r²SCAN": [3.236, 3.236, 5.211]}, "volume_per_atom_Å3": {"HSE06": 11.94, "DD-r²SCAN": 11.66, "r²SCAN": 11.81}, "bulk_modulus_GPa": {"HSE06": 145, "DD-r²SCAN": 158, "r²SCAN": 150}, "elastic_constants_in_HSE06_GPa": {"C11": 213, "C12": 121, "C13": 105, "C33": 219, "C44": 43, "C66": 46}, "band_gap_eV": {"HSE06": 2.52, "DD-r²SCAN": 3.41, "r²SCAN": 1.26}, "gap_under_pressure_meV_per_GPa": {"HSE06": 16.1, "DD-r²SCAN": 15.4, "r²SCAN": 10.3}}, "states": [{"charge": 0, "net_spin_μB": 0, "structure_in_HSE06": {"point_group_within_0.1_Å": "m", "in_words": "One Na has 3 O at 2.17 to 2.20 Å and 1 F at 2.21 Å, and lies on a site of Zn, which in the perfect crystal has 4 neighbours at a mean 1.98 Å. One F has 3 Zn at 2.11 to 2.15 Å and 1 Na at 2.21 Å, and lies 0.25 Å from a site of O, which in the perfect crystal has 4 neighbours at a mean 1.98 Å.", "nearest_atoms_Å": ["F 0.00 1.05 -0.34", "Na 0.00 -1.05 0.33", "Zn -1.79 1.86 0.42", "Zn 1.79 1.86 0.42", "Zn 0.00 0.82 -2.48", "O 1.79 -2.09 -0.33", "O -1.79 -2.09 -0.33", "O 0.00 -1.05 2.53"]}, "Bader_charges_and_volumes_in_HSE06": "Na +0.86 e and 8.0 Å³; F -0.82 e and 13.9 Å³; the perfect host's O -1.31 e and 13.4 Å³; the perfect host's Zn +1.31 e and 10.4 Å³", "elastic_dipole_eV": {"HSE06": [7.5, 7.9, 6.5, -0.1, 0.0, 0.0], "DD-r²SCAN": [7.6, 8.2, 6.3, -0.2, 0.0, 0.0], "r²SCAN": [7.3, 7.9, 6.2, -0.2, 0.0, 0.0]}, "relaxation_volume_Å3": {"HSE06": 8.0, "DD-r²SCAN": 7.4, "r²SCAN": 7.6}, "slopes_of_the_formation_energy": {"meV_per_%_of_biaxial_strain": {"(0 0 1)": {"HSE06": -93, "DD-r²SCAN": -93, "r²SCAN": -90}}, "meV_per_%_of_strain_under_uniaxial_stress": {"[1 0 0]": {"HSE06": -23, "DD-r²SCAN": -21, "r²SCAN": -19}, "[1 1 0], [0 1 0]": {"HSE06": -27, "DD-r²SCAN": -28, "r²SCAN": -26}}}}], "agreement_of_the_methods": "Each of the defect's volumes and slopes has 3 methods. Of the 4 that aren't close to zero, they agree on every sign, and their range is a median 7% of the largest size.", "series_in_HSE06": {"hydrostatic_pressure": {"volume_change_%": [-1.5, 0.0, 1.5], "pressure_GPa": [2.25, 0.0, -2.1], "band_gap_eV": [2.559, 2.524, 2.489], "charge_0": {"change_in_formation_energy_meV": [108, 0, -110], "mean_distance_from_Na_to_its_3_nearest_O_Å": [2.164, 2.18, 2.196], "mean_distance_from_F_to_its_3_nearest_Zn_Å": [2.109, 2.124, 2.139]}}, "biaxial_strain_on_(0 0 1)": {"strain_%": [-2.0, -1.0, 0.0, 1.0, 2.0], "stress_GPa": [-4.88, -2.39, 0.0, 2.27, 4.43], "volume_change_per_unit_strain": 1.04, "band_gap_eV": [2.508, 2.519, 2.524, 2.523, 2.516], "charge_0": {"change_in_formation_energy_meV": [164, 88, 0, -98, -205], "mean_distance_from_Na_to_its_3_nearest_O_Å": [2.155, 2.167, 2.18, 2.193, 2.208], "mean_distance_from_F_to_its_3_nearest_Zn_Å": [2.108, 2.115, 2.124, 2.132, 2.141]}}, "uniaxial_stress_along_[1 0 0]_unless_another_is_named": {"strain_%": [-1.0, 0.0, 1.0], "stress_GPa": [-1.33, 0.0, 1.3], "volume_change_per_unit_strain": 0.29, "band_gap_eV": [2.506, 2.524, 2.507], "charge_0": {"direction": ["[1 0 0]", null, "[1 1 0]"], "change_in_formation_energy_meV": [21, 0, -29], "mean_distance_from_Na_to_its_3_nearest_O_Å": [2.177, 2.18, 2.183], "mean_distance_from_F_to_its_3_nearest_Zn_Å": [2.119, 2.124, 2.125]}}}, "run_times": ["HSE06 relaxation and search for lower states of the perfect supercell, in the DFT code (140 atoms): 24 s on one H200.", "HSE06 relaxation and search for lower states, in the DFT code (140 atoms): 28 s on one H100.", "HSE06 relaxations and searches for lower states under strain of the perfect supercell, in the DFT code (140 atoms): 40 s on one H100.", "HSE06 relaxations and searches for lower states under strain of the perfect supercell, in the DFT code, 3 runs (140 atoms): 40 to 72 s each on one H200.", "HSE06 relaxations and searches for lower states under strain, in the DFT code (140 atoms): 151 s on one H100.", "DD-r²SCAN relaxation and search for lower states of the perfect supercell, in the DFT code (140 atoms): 31 s on one H200.", "DD-r²SCAN relaxation and search for lower states, in the DFT code (140 atoms): 35 s on one H100.", "r²SCAN relaxation and search for lower states of the perfect supercell, in the DFT code (140 atoms): 112 s on 8 vCPUs (AMD EPYC).", "r²SCAN relaxation and search for lower states, in the DFT code (140 atoms): 230 s on 8 vCPUs (Intel Xeon)."]}